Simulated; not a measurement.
{"formula": "Pb(HF)2(AsF6)2", "space_group": "P-1", "property": "orbital make-up of the electronic states", "method": {"name": "r²SCAN+rVV10, with Löwdin's projections of the states", "program": "our DFT code", "known_error": "In our tests on 61 crystals, our DFT code and VASP agreed within 0.05 eV on a centre and 1 point on a share nine times in ten, but another choice of orbitals often changes a share by 10 to 60% of itself, and typically moves a centre by 0.1 eV, or by 0.3 for an early metal's d and 0.7 for a metal's p."}, "notes": ["Our DFT code projects the states on free atoms' orbitals, made orthogonal by Löwdin's method, and our own script averages over energy, so counts and shares are approximate.", "A shell's centre is the mean energy of the middle 80% of its filled states, over all its element's atoms, and its marks are the means around their 10% and 90% points. Its count includes its share of the bonds, so a formally empty shell has one too.", "What a shell has below the lowest energy that is counted, as in the 2s bands of N, O and F, is left out, so its count can be short.", "Energies are from the valence-band top, and states are counted down to −12 eV, or −17 for Pb 6s and As 4s. A shell may have gaps between its marks, so its centre is a mean and needn't be a level. Weight in a distant band can pull a mark far out, and the centre too.", "The shares of the highest filled and the lowest empty state are means over any states that are degenerate with them. Those within 0.3 eV can differ, since a flatter band nearby can outweigh that state.", "The rest of the states lies in shells that aren't named, such as most elements' outer s, or in no orbital, as between the atoms.", "These states are calculated without spin–orbit coupling, which would split Pb 6p.", "The remaining notes are on the crystal's structure and ground state.", "Without spin–orbit coupling, the gap in r²SCAN+rVV10 of a halide of Tl or Pb is typically about 10% too narrow.", "With spin–orbit coupling a gap in r²SCAN+rVV10 is usually too narrow, so it needn't be nearer the real one than the gap without."], "caution": "The crystal's structure or ground state is in some doubt; see the notes after the results.", "structure": {"cell": {"a": 4.939, "b": 7.298, "c": 7.568, "alpha": 94.89, "beta": 78.79, "gamma": 76.38}, "sites": [["Pb", "1a", 0, 0, 0], ["As", "2i", 0.3822, 0.3241, 0.259], ["H", "2i", 0.0927, 0.3516, 0.799], ["F", "2i", 0.0797, 0.4268, 0.1764], ["F", "2i", 0.1783, 0.3158, 0.4648], ["F", "2i", 0.1826, 0.2227, 0.8054], ["F", "2i", 0.3403, 0.0969, 0.1784], ["F", "2i", 0.3055, 0.7997, 0.6835], ["F", "2i", 0.4059, 0.6891, 0.9614], ["F", "2i", 0.4322, 0.5413, 0.3203]], "relaxed_in": "r²SCAN+rVV10", "starting_structure": "a guess, made by putting other elements into another crystal's structure, and relaxing or resizing it with learned potentials"}, "values": {"filled_shells": {"Pb 6s": {"electrons_per_atom": 1.9, "centre_eV": -3.36, "lower_mark_eV": -6.4, "upper_mark_eV": 0.0}, "Pb 6p": {"electrons_per_atom": 0.6, "centre_eV": -3.33, "lower_mark_eV": -5.7, "upper_mark_eV": -1.7}, "As 4s": {"electrons_per_atom": 0.6, "centre_eV": -8.92, "lower_mark_eV": -9.0, "upper_mark_eV": -8.8}, "As 4p": {"electrons_per_atom": 0.9, "centre_eV": -5.06, "lower_mark_eV": -5.6, "upper_mark_eV": -4.2}, "H 1s": {"electrons_per_atom": 0.3, "centre_eV": -5.68, "lower_mark_eV": -6.5, "upper_mark_eV": -4.0}, "F 2p": {"electrons_per_atom": 5.5, "centre_eV": -2.31, "lower_mark_eV": -5.4, "upper_mark_eV": -0.8}}, "shares_within_0.3_eV_of_the_valence_band_top_percent": {"F 2p": 66, "Pb 6s": 33, "the rest": 1}, "shares_within_0.3_eV_of_the_conduction_band_bottom_percent": {"As 4s": 36, "F 2p": 33, "Pb 6p": 20, "H 1s": 2, "As 4p": 1, "the rest": 8}, "shares_of_the_highest_filled_state_percent": {"F 2p": 66, "Pb 6s": 32, "the rest": 1}, "shares_of_the_lowest_empty_state_percent": {"As 4s": 36, "F 2p": 32, "Pb 6p": 19, "H 1s": 3, "the rest": 9}}, "ground_state": {"method": "r²SCAN+rVV10", "program": "our DFT code", "energy_above_hull_meV_per_atom": 15, "magnetic_order": "none"}, "notes_on_the_results": {"notes": ["The remaining notes are on the crystal's structure and ground state.", "The crystal's relaxation moved far from the starting structure."]}, "run_times": {"this_property": ["Our DFT code, r²SCAN+rVV10 single point with density of states (19 atoms, 96 k-points, 768-point k-mesh for the density of states): 81 s on 16 vCPUs (Intel Xeon)."]}}